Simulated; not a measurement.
{"material": "R3m GeTe(11-20) on Fdd2 Au₂O₃(010)", "family": "junctions of semiconductors and insulators", "design": {"substrate": "Au2O3", "film": "GeTe", "fit": 1}, "method": "One abrupt interface between two stoichiometric slabs in vacuum, at 0 K, with the film strained to the substrate. Indices are on the axes of each space group's standard setting. Each crystal was relaxed beforehand in r²SCAN+rVV10 in VASP. The learned potential PET-MAD ranked its faces and endings, and with D3 chose the arrangement, and but for magnetic metals and some other magnets set the film's thinning and inner displacements and each slab's far face, which DFT holds as they are. r²SCAN+rVV10 in our DFT code (PAW, 480 eV, dipole correction) relaxed up to 6 Å on each side of the interface, and the same atoms of each slab alone, for up to three pairs of endings. The values are those of the pair with the highest work of separation less the cost of its two cuts, which is the potential's less what the bare slabs gain in DFT. Band edges are those of the unstrained bulk crystals in HSE06, plus any spin–orbit shift, lined up by the atoms' potentials in each slab's middle, and followed to the interface along any field there. The spin–orbit shifts of GeTe are HSE06's own, on that build. They're how far the whole zone's edges move, against the mean potential, when the coupling is turned on. The spin–orbit shifts of Au₂O₃ are from r²SCAN in VASP.", "check_against_measurements": {"summary": "The valence offsets were compared with published measurements on 103 pairs, whatever face was measured, and the conduction offsets on 40, many of them derived from measured gaps. They were 0.91 and 0.93 eV off (root mean square). Half of the valence offsets were within 0.38 eV, but 19 missed by over 1 eV, and the worst by 3.9 eV. Sorted afterwards, those with a face that is said to be made neutral by a partly filled plane, or with a warning of a field, did no better than predicting no change, and those with a gap of over 6 eV were about 1.2 eV off. The work and the dipole are unchecked. About a fifth of the library was added after this comparison: most of its magnets, ordered alloys and semimetals, every crystal of over 24 atoms, and those with Pr, Nd or a noble gas.", "properties": {"valence offset": {"bar": "missed, with a mean error in a change of 0.92 eV, against a bar of 0.35 and 1.76 for predicting no change", "least_change_taken_as_resolved": "0.95 eV"}, "conduction offset": {"bar": "missed, with a mean error in a change of 0.70 eV, against a bar of 0.35 and 1.42 for predicting no change", "least_change_taken_as_resolved": "0.95 eV"}}}, "known_limit": "Our DFT code often warns that a k-mesh, which is shifted off Γ, lacks the crystal's symmetry. For 107 bulk crystals with that warning, the HSE06 gaps were within 0.1 eV of VASP's. Its effect on the slabs is untested.", "warnings": ["Nothing tests how far the two crystals would react in time, or whether this interface could be grown. Other faces, endings or oxygen contents can give very different values."], "caution": "Some of these results are doubtful; see the notes after them.", "substrate": {"formula": "Au2O3", "space_group": "Fdd2", "lattice_lengths_A": [10.542, 12.862, 3.847], "face": "(010)", "cells_in_the_ending": 1, "outer_planes_before_relaxing": "O, Au at 0.5 Å, O at 1.1 Å, Au at 1.6 Å", "on_the_relaxed_bare_face": "each element's outermost atom lies at a depth of 0.0 Å for O and 0.5 Å for Au", "hse06_gap_eV": 2.47, "r2scan_rvv10_gap_without_spin_orbit_coupling_eV": 1.28, "spin_orbit_coupling_included": true, "bare_ionisation_energy_eV": 7.56, "bare_electron_affinity_eV": 5.09}, "film": {"formula": "GeTe", "space_group": "R3m", "lattice_lengths_A": [4.177, 4.177, 10.751], "face": "(11-20)", "cells_in_the_ending": 1, "outer_planes_before_relaxing": "GeTe, GeTe at 2.1 Å", "on_the_relaxed_bare_face": "each element's outermost atom lies at a depth of 0.0 Å for Te and 0.2 Å for Ge", "note": "The lattice lengths are the unstrained crystal's, and the bare levels the strained film's.", "hse06_gap_eV": 0.6, "r2scan_rvv10_gap_without_spin_orbit_coupling_eV": 0.55, "spin_orbit_coupling_included": true, "bare_ionisation_energy_eV": 4.68, "bare_electron_affinity_eV": 4.08}, "fit": "3 cells of GeTe(11-20) on 4 of Au₂O₃(010), with [1-102] along [001], in 81.1 Å² and 206 atoms; the film is strained by +3.8% and +0.5% in the plane and −0.8% along its normal", "values": {"valence_offset_eV": 1.6, "conduction_offset_eV": -0.27, "work_of_separation_J_per_m2": 1.99, "shortest_distance_across_A": 1.89, "interface_dipole_eV": -1.29, "alignment": "straddling (type I), with the lower conduction edge in GeTe and the higher valence edge in GeTe"}, "standard_errors": {}, "definitions": {"valence_offset_eV": "The film's valence edge less the substrate's.", "conduction_offset_eV": "The film's conduction edge less the substrate's.", "work_of_separation_J_per_m2": "The energy to part the interface into two relaxed slabs, with the film still strained.", "shortest_distance_across_A": "The shortest distance between an atom of the substrate and one of the film.", "interface_dipole_eV": "How far joining raises the film's levels against the substrate's, from where a common vacuum level puts them."}, "search": ["the learned potential PET-MAD, with D3's dispersion, relaxed 32 placings, and has a work of separation of 2.07 J/m² for this one", "Au₂O₃ ends, before relaxing and in one cell of its face, in O, Au at 0.5 Å, O at 1.1 Å, Au at 1.6 Å", "GeTe ends, before relaxing and in one cell of its face, in GeTe, GeTe at 2.1 Å"], "other_endings": [], "bonding": "shortest distance across 1.89 Å (Ge–O, the film's atom first); contacts within 1.17 times their covalent radii and 0.7 Å of both atoms' shortest: Ge–O 4.9 per nm² at 1.89–2.00 Å, Te–O 1.2 per nm² at 2.15 Å, Ge–Au 1.2 per nm² at 2.43 Å, Te–Au 2.5 per nm² at 2.59–2.65 Å", "structure": {"cell_A": [[-7.694, 0.0, 0.0], [0.0, -10.542, 0.0], [0.0, 0.0, 57.6]], "symbols": "O Au O Au O O Au O Au O O Au O Au O O Au O Au O O Au O Au O O Au O Au O O Au O Au O O Au O Au O O Au O Au O O Au O Au O O Au O Au O O Au O Au O O Au O Au O O Au O Au O O Au O Au O O Au O Au O O Au O Au O O Au O Au O O Au O Au O O Au O Au O O Au O Au O O Au O Au O O Au O Au O O Au O Au O O Au O Au O O Au O Au O O Au O Au O O Au O Au O Ge Te Ge Te Ge Te Ge Te Ge Te Ge Te Ge Te Ge Te Ge Te Ge Te Ge Te Ge Te Ge Te Ge Te Ge Te Ge Te Ge Te Ge Te Ge Te Ge Te Ge Te Ge Te Ge Te Ge Te Ge Te Ge Te Ge Te Ge Te Ge Te Ge Te Ge Te Ge Te Ge Te", "substrate_atoms": 140, "positions_from_the_learned_potential_A": [[-6.6, -2.61, 6.83], [-5.21, -3.88, 7.35], [-3.85, -5.28, 7.61], [-6.93, -1.42, 8.35], [-4.44, -2.82, 8.97], [-7.24, -0.18, 9.99], [-3.89, -4.04, 10.47], [-6.49, -2.64, 11.06], [-3.87, -1.23, 11.63], [-3.36, -5.08, 12.11], [-4.33, -2.44, 13.21], [-2.91, -3.87, 13.68], [-5.51, -5.27, 14.26], [-4.83, -1.4, 14.85], [-6.25, -2.83, 15.32], [-5.29, -0.19, 16.42], [-5.79, -4.04, 16.89], [-4.55, -2.64, 17.48], [-5.79, -1.23, 18.07], [-5.29, -5.08, 18.54], [-6.25, -2.44, 19.64], [-4.83, -3.87, 20.11], [-3.59, -5.27, 20.69], [-6.75, -1.4, 21.28], [-4.33, -2.83, 21.75], [-7.21, -0.19, 22.85], [-3.87, -4.03, 23.32], [-6.47, -2.64, 23.88], [-3.92, -1.24, 24.47], [-3.36, -5.05, 24.99], [-4.47, -2.49, 25.95], [-3.03, -3.78, 26.53], [-5.46, -5.21, 27.25], [-5.18, -1.6, 27.76], [-6.55, -2.93, 28.24], [-2.75, -2.61, 6.83], [-1.36, -3.88, 7.35], [-0.0, -5.28, 7.61], [-3.08, -1.42, 8.35], [-0.6, -2.82, 8.97], [-3.39, -0.18, 9.99], [-0.05, -4.04, 10.47], [-2.64, -2.64, 11.06], [-0.03, -1.23, 11.63], [-7.21, -5.08, 12.11], [-0.48, -2.44, 13.21], [-6.75, -3.87, 13.68], [-1.66, -5.27, 14.26], [-0.98, -1.4, 14.85], [-2.4, -2.83, 15.32], [-1.44, -0.19, 16.42], [-1.94, -4.04, 16.89], [-0.7, -2.64, 17.48], [-1.94, -1.23, 18.07], [-1.44, -5.08, 18.54], [-2.4, -2.44, 19.64], [-0.98, -3.87, 20.11], [-7.43, -5.27, 20.69], [-2.91, -1.4, 21.28], [-0.48, -2.83, 21.75], [-3.36, -0.19, 22.85], [-0.01, -4.04, 23.31], [-2.65, -2.62, 23.91], [-0.03, -1.27, 24.51], [-7.18, -5.11, 24.94], [-0.51, -2.51, 26.02], [-6.83, -3.92, 26.56], [-1.76, -5.06, 27.47], [-1.17, -1.21, 27.8], [-2.55, -2.72, 28.23], [-4.68, -7.88, 6.83], [-3.28, -9.15, 7.35], [-1.93, -0.0, 7.61], [-5.01, -6.69, 8.35], [-2.52, -8.09, 8.97], [-5.31, -5.45, 9.99], [-1.97, -9.31, 10.47], [-4.56, -7.91, 11.06], [-1.95, -6.51, 11.63], [-1.44, -10.35, 12.11], [-2.4, -7.71, 13.21], [-0.98, -9.14, 13.68], [-3.59, 0.0, 14.26], [-2.91, -6.67, 14.85], [-4.33, -8.1, 15.32], [-3.36, -5.46, 16.42], [-3.87, -9.31, 16.89], [-2.62, -7.91, 17.48], [-3.87, -6.51, 18.07], [-3.36, -10.35, 18.54], [-4.33, -7.71, 19.64], [-2.91, -9.14, 20.11], [-1.66, 0.0, 20.69], [-4.83, -6.67, 21.28], [-2.4, -8.1, 21.75], [-5.29, -5.46, 22.85], [-1.94, -9.29, 23.35], [-4.52, -7.93, 23.89], [-1.93, -6.48, 24.53], [-1.42, -10.32, 25.02], [-2.32, -7.62, 26.15], [-0.93, -9.09, 26.6], [-3.8, -0.16, 27.27], [-2.94, -6.66, 27.92], [-4.01, -8.38, 28.26], [-0.83, -7.88, 6.83], [-7.13, -9.15, 7.35], [-5.77, -0.0, 7.61], [-1.16, -6.69, 8.35], [-6.37, -8.09, 8.97], [-1.47, -5.45, 9.99], [-5.82, -9.31, 10.47], [-0.72, -7.91, 11.06], [-5.8, -6.51, 11.63], [-5.29, -10.35, 12.11], [-6.25, -7.71, 13.21], [-4.83, -9.14, 13.68], [-7.43, 0.0, 14.26], [-6.75, -6.67, 14.85], [-0.48, -8.1, 15.32], [-7.21, -5.46, 16.42], [-0.02, -9.31, 16.89], [-6.47, -7.91, 17.48], [-0.02, -6.51, 18.07], [-7.21, -10.35, 18.54], [-0.48, -7.71, 19.64], [-6.75, -9.14, 20.11], [-5.51, 0.0, 20.69], [-0.98, -6.67, 21.28], [-6.25, -8.1, 21.75], [-1.44, -5.46, 22.85], [-5.8, -9.3, 23.31], [-0.71, -7.89, 23.94], [-5.75, -6.53, 24.48], [-5.35, -10.35, 24.96], [-6.18, -7.72, 26.03], [-4.86, -9.17, 26.53], [-7.44, -10.52, 27.23], [-6.63, -6.67, 27.86], [-0.28, -8.16, 28.32], [-3.56, -10.09, 50.55], [-0.66, -8.12, 50.77], [-7.33, -9.94, 48.91], [-1.96, -1.14, 48.76], [-3.7, -9.93, 46.46], [-0.71, -8.12, 46.54], [-7.5, -9.82, 44.49], [-2.03, -1.1, 44.48], [-3.65, -9.82, 42.41], [-0.74, -8.13, 42.41], [-7.5, -9.82, 40.34], [-2.03, -1.1, 40.34], [-3.65, -9.82, 38.27], [-0.74, -8.13, 38.27], [-7.5, -9.82, 36.2], [-2.03, -1.1, 36.19], [-3.65, -9.93, 34.0], [-0.75, -8.15, 34.15], [-0.0, -9.9, 32.05], [-2.09, -1.19, 31.98], [-3.03, -10.02, 28.85], [-1.06, -8.05, 30.27], [-6.12, -6.57, 50.55], [-3.23, -4.61, 50.77], [-2.2, -6.43, 48.91], [-4.53, -8.16, 48.76], [-6.27, -6.41, 46.46], [-3.27, -4.61, 46.54], [-2.37, -6.3, 44.49], [-4.59, -8.13, 44.48], [-6.21, -6.3, 42.41], [-3.31, -4.61, 42.41], [-2.37, -6.3, 40.34], [-4.59, -8.13, 40.34], [-6.21, -6.3, 38.27], [-3.31, -4.61, 38.27], [-2.37, -6.3, 36.2], [-4.59, -8.13, 36.19], [-6.19, -6.33, 34.0], [-3.34, -4.64, 34.11], [-2.68, -6.43, 32.03], [-4.79, -8.15, 32.06], [-6.37, -6.41, 30.26], [-3.81, -5.14, 29.95], [-1.0, -3.06, 50.55], [-5.79, -1.09, 50.77], [-4.77, -2.91, 48.91], [-7.09, -4.65, 48.76], [-1.14, -2.9, 46.46], [-5.84, -1.1, 46.54], [-4.93, -2.79, 44.49], [-7.16, -4.61, 44.48], [-1.09, -2.79, 42.41], [-5.87, -1.1, 42.41], [-4.93, -2.79, 40.34], [-7.16, -4.61, 40.34], [-1.09, -2.79, 38.27], [-5.87, -1.1, 38.27], [-4.93, -2.79, 36.2], [-7.16, -4.61, 36.19], [-1.15, -2.78, 34.0], [-5.83, -1.17, 34.04], [-4.86, -2.55, 31.78], [-7.16, -4.55, 32.02], [-1.32, -3.92, 29.0], [-5.54, -0.45, 30.05]], "relaxed_positions_A": [[-6.6, -2.61, 6.83], [-5.21, -3.88, 7.35], [-3.85, -5.28, 7.61], [-6.93, -1.42, 8.35], [-4.44, -2.82, 8.97], [-7.24, -0.18, 9.99], [-3.89, -4.04, 10.47], [-6.49, -2.64, 11.06], [-3.87, -1.23, 11.63], [-3.36, -5.08, 12.11], [-4.33, -2.44, 13.21], [-2.91, -3.87, 13.68], [-5.51, -5.27, 14.26], [-4.83, -1.4, 14.85], [-6.25, -2.83, 15.32], [-5.29, -0.19, 16.42], [-5.79, -4.04, 16.89], [-4.55, -2.64, 17.48], [-5.79, -1.23, 18.07], [-5.29, -5.08, 18.54], [-6.25, -2.44, 19.64], [-4.83, -3.87, 20.11], [-3.59, -5.27, 20.69], [-6.75, -1.4, 21.28], [-4.33, -2.83, 21.75], [-7.21, -0.19, 22.85], [-3.88, -4.03, 23.31], [-6.49, -2.64, 23.89], [-3.92, -1.24, 24.45], [-3.37, -5.05, 24.97], [-4.47, -2.5, 25.92], [-3.03, -3.77, 26.51], [-5.49, -5.19, 27.28], [-5.14, -1.55, 27.74], [-6.55, -2.84, 28.23], [-2.75, -2.61, 6.83], [-1.36, -3.88, 7.35], [-0.0, -5.28, 7.61], [-3.08, -1.42, 8.35], [-0.6, -2.82, 8.97], [-3.39, -0.18, 9.99], [-0.05, -4.04, 10.47], [-2.64, -2.64, 11.06], [-0.03, -1.23, 11.63], [-7.21, -5.08, 12.11], [-0.48, -2.44, 13.21], [-6.75, -3.87, 13.68], [-1.66, -5.27, 14.26], [-0.98, -1.4, 14.85], [-2.4, -2.83, 15.32], [-1.44, -0.19, 16.42], [-1.94, -4.04, 16.89], [-0.7, -2.64, 17.48], [-1.94, -1.23, 18.07], [-1.44, -5.08, 18.54], [-2.4, -2.44, 19.64], [-0.98, -3.87, 20.11], [-7.43, -5.27, 20.69], [-2.91, -1.4, 21.28], [-0.48, -2.83, 21.75], [-3.36, -0.19, 22.85], [-0.02, -4.05, 23.32], [-2.66, -2.62, 23.89], [-0.03, -1.26, 24.5], [-7.17, -5.09, 24.97], [-0.49, -2.48, 26.03], [-6.81, -3.88, 26.58], [-1.78, -5.08, 27.42], [-1.19, -1.23, 27.79], [-2.54, -2.71, 28.19], [-4.68, -7.88, 6.83], [-3.28, -9.15, 7.35], [-1.93, -0.0, 7.61], [-5.01, -6.69, 8.35], [-2.52, -8.09, 8.97], [-5.31, -5.45, 9.99], [-1.97, -9.31, 10.47], [-4.56, -7.91, 11.06], [-1.95, -6.51, 11.63], [-1.44, -10.35, 12.11], [-2.4, -7.71, 13.21], [-0.98, -9.14, 13.68], [-3.59, 0.0, 14.26], [-2.91, -6.67, 14.85], [-4.33, -8.1, 15.32], [-3.36, -5.46, 16.42], [-3.87, -9.31, 16.89], [-2.62, -7.91, 17.48], [-3.87, -6.51, 18.07], [-3.36, -10.35, 18.54], [-4.33, -7.71, 19.64], [-2.91, -9.14, 20.11], [-1.66, 0.0, 20.69], [-4.83, -6.67, 21.28], [-2.4, -8.1, 21.75], [-5.29, -5.46, 22.85], [-1.95, -9.3, 23.34], [-4.54, -7.93, 23.89], [-1.94, -6.47, 24.51], [-1.41, -10.31, 25.01], [-2.35, -7.63, 26.1], [-0.95, -9.07, 26.59], [-3.75, -0.15, 27.17], [-2.96, -6.66, 27.84], [-4.0, -8.37, 28.2], [-0.83, -7.88, 6.83], [-7.13, -9.15, 7.35], [-5.77, -0.0, 7.61], [-1.16, -6.69, 8.35], [-6.37, -8.09, 8.97], [-1.47, -5.45, 9.99], [-5.82, -9.31, 10.47], [-0.72, -7.91, 11.06], [-5.8, -6.51, 11.63], [-5.29, -10.35, 12.11], [-6.25, -7.71, 13.21], [-4.83, -9.14, 13.68], [-7.43, 0.0, 14.26], [-6.75, -6.67, 14.85], [-0.48, -8.1, 15.32], [-7.21, -5.46, 16.42], [-0.02, -9.31, 16.89], [-6.47, -7.91, 17.48], [-0.02, -6.51, 18.07], [-7.21, -10.35, 18.54], [-0.48, -7.71, 19.64], [-6.75, -9.14, 20.11], [-5.51, 0.0, 20.69], [-0.98, -6.67, 21.28], [-6.25, -8.1, 21.75], [-1.44, -5.46, 22.85], [-5.81, -9.31, 23.3], [-0.72, -7.89, 23.93], [-5.77, -6.52, 24.48], [-5.36, -10.36, 24.94], [-6.2, -7.71, 26.02], [-4.86, -9.16, 26.49], [-7.49, -10.47, 27.3], [-6.68, -6.65, 27.88], [-0.43, -8.04, 28.25], [-3.61, -10.25, 50.5], [-0.72, -8.28, 50.72], [-7.38, -10.1, 48.86], [-2.01, -1.3, 48.7], [-3.75, -10.09, 46.41], [-0.76, -8.29, 46.48], [-7.55, -9.98, 44.43], [-2.08, -1.26, 44.43], [-3.7, -9.98, 42.36], [-0.8, -8.29, 42.36], [-7.55, -9.98, 40.29], [-2.08, -1.26, 40.29], [-3.7, -9.98, 38.22], [-0.8, -8.29, 38.21], [-7.55, -9.98, 36.14], [-2.08, -1.26, 36.14], [-3.71, -9.92, 34.08], [-0.8, -8.33, 34.12], [-0.04, -10.05, 32.08], [-2.02, -1.48, 31.92], [-2.92, -9.98, 28.7], [-1.15, -8.21, 30.27], [-6.18, -6.74, 50.5], [-3.28, -4.77, 50.72], [-2.26, -6.59, 48.86], [-4.58, -8.33, 48.7], [-6.32, -6.58, 46.41], [-3.32, -4.77, 46.48], [-2.42, -6.47, 44.43], [-4.64, -8.29, 44.43], [-6.27, -6.47, 42.36], [-3.36, -4.78, 42.36], [-2.42, -6.47, 40.29], [-4.64, -8.29, 40.29], [-6.27, -6.47, 38.22], [-3.36, -4.78, 38.21], [-2.42, -6.47, 36.14], [-4.64, -8.29, 36.14], [-6.27, -6.43, 33.99], [-3.44, -4.73, 34.13], [-2.65, -6.44, 32.01], [-4.77, -8.22, 32.1], [-6.53, -6.57, 30.3], [-3.87, -5.24, 29.89], [-1.05, -3.22, 50.5], [-5.85, -1.26, 50.72], [-4.82, -3.08, 48.86], [-7.14, -4.81, 48.7], [-1.19, -3.06, 46.41], [-5.89, -1.26, 46.48], [-4.98, -2.95, 44.43], [-7.21, -4.78, 44.43], [-1.14, -2.95, 42.36], [-5.93, -1.26, 42.36], [-4.98, -2.95, 40.29], [-7.21, -4.78, 40.29], [-1.14, -2.95, 38.22], [-5.93, -1.26, 38.21], [-4.98, -2.95, 36.14], [-7.21, -4.78, 36.14], [-1.21, -3.0, 34.05], [-5.82, -1.22, 34.02], [-4.69, -2.38, 31.75], [-7.21, -4.71, 32.05], [-1.42, -3.99, 29.01], [-5.28, -0.27, 29.98]], "largest_force_eV_per_A": 0.044}, "notes_on_the_results": {"warnings": ["The slab of Au₂O₃ carries a field, by which its levels are put 0.17 eV lower at the interface than in its middle. The values are less sure for that.", "Alone, the slab of Au₂O₃ has states deep in its gap, as a face that isn't fully reconstructed does. Its bare levels, the dipole and the work may therefore be far from a real surface's, and so may the line-up where the crystals hardly bond.", "The joined cell has next to no gap in r²SCAN, so the offsets depend on how the states there are filled.", "The joined cell has rearranged, moving an atom of Ge in GeTe by 1.5 Å, and another search could end elsewhere.", "The comparison with measurements had no search of the whole zone, and took every spin–orbit shift from r²SCAN, so it doesn't test how the edges of GeTe are found here."]}, "run_times": ["structure search with the learned potential PET-MAD and D3 (206 atoms): 535 s on 16 vCPUs (AMD EPYC).", "r²SCAN+rVV10 potentials and edges of a bulk crystal in our DFT code, 2 runs (2 to 10 atoms): 10 to 11 s each on 16 vCPUs (AMD EPYC).", "HSE06 band edges of a bulk crystal in our DFT code, 2 runs (2 to 10 atoms): 11 to 13 s each on 16 vCPUs (AMD EPYC).", "r²SCAN+rVV10 relaxation of a slab in our DFT code, 3 runs (66 to 206 atoms): 76 to 1,861 s each on 16 vCPUs (Intel Xeon).", "r²SCAN+rVV10 single point of a slab in our DFT code, 3 runs (66 to 206 atoms): 72 to 418 s each on 16 vCPUs (Intel Xeon).", "HSE06 band edges of Au₂O₃, at listed points and over the zone, in our DFT code (10 atoms): 18 s on 16 vCPUs (AMD EPYC).", "HSE06 band edges of GeTe, at listed points and over the zone, in our DFT code (2 atoms): 11 s on 16 vCPUs (AMD EPYC).", "HSE06 band edges of GeTe over the zone, without and with spin–orbit coupling, each started from r²SCAN, in our DFT code (2 atoms): 110 s on 16 vCPUs (Intel Xeon)."]}